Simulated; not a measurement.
{"formula": "Fr2KCrH6", "space_group": "Fm-3m", "property": "altermagnetism and spin splitting", "method": {"name": "r²SCAN", "program": "dft", "known_error": "Its classing of a given order agreed with a second analysis for all 137 antiferromagnets in our tests, so it is as sure as the calculated order and structure."}, "notes": ["In the calculated order, spins are opposed in half of the Cr–Cr pairs at 6.40 Å and in all at 9.05 Å. The real crystal's pattern can be another.", "The values leave out spin–orbit coupling.", "The remaining notes are on the crystal's structure and ground state.", "Nearly all the compounds of Fr from which the hull is built are copies of like elements' compounds, so a missing competing phase is likelier than usual.", "r²SCAN can choose the wrong magnetic order, or give one to a crystal that really has none."], "caution": "The crystal's structure or ground state is in some doubt; see the notes after the results.", "structure": {"cell": {"a": 9.049}, "sites": [["Fr", "8c", 0.25, 0.25, 0.25], ["K", "4a", 0, 0, 0], ["Cr", "4b", 0.5, 0.5, 0.5], ["H", "24e", 0.3045, 0, 0]], "relaxed_in": "r²SCAN", "starting_structure": "a guess, made by putting other elements into another crystal's structure, with its cell estimated from like compounds, by learned potentials and a fit to DFT's volumes"}, "values": {"is_altermagnet": false, "largest_spin_moment_within_a_sphere_μB": 2.22}, "ground_state": {"method": "r²SCAN", "program": "dft", "energy_above_hull_meV_per_atom": 0, "magnetic_order": "antiferromagnetic"}, "notes_on_the_results": {"notes": ["It isn't an altermagnet, since a translation takes one spin's atoms to the other's, which makes the two spins' bands the same at every k-point. None of the orders that were searched is one.", "The remaining notes are on the crystal's structure and ground state.", "Without a U, the gap in r²SCAN of a compound with moments on an open d shell can be several times too narrow."]}}